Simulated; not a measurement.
{"capacitor": "A film of wurtzite Al₀.₆₇Sc₀.₃₃N (0001), 8 cation planes thick, at the polar bulk's lattice, between Ir(111) electrodes, polarised upwards, with one N moved from the film's outermost layer into the electrode at the bottom face", "model": "It's a periodic stack at 0 K, which starts as one domain with abrupt, coherent interfaces, though the search may move their outermost anions. One slab of the electrode joins the film's top to the next image's bottom, which shorts the capacitor. The cell's area is 55.3 Å², each plane has 6 of the film's cations, and the electrodes are strained onto it. The alloy is one ordered arrangement, with the same composition in every layer, and its rarer cations in zigzag chains of neighbours across the film, so its gap can differ from a random alloy's. Unless a change is named, the film starts stoichiometric, in whole bilayers. Polarisation is counted from the flat, layered form's, so it points to the metal-polar face.", "method": "Plane-wave PAW DFT in VASP 6.6.1 at 520 eV, with 3 irreducible k-points, Gaussian smearing of 0.15 eV and no spin. For each face the learned potential PET-MAD proposed structures, from a basin-hopping search of the registry and the outermost atoms' places, at one orientation of the electrode. Where it found several low ones, they were ranked by three DFT steps each, in a film of 6 cation planes whose middle was held as in the bulk. The whole stack's atoms and its third cell vector were then relaxed in r²SCAN+rVV10, with PET-MAD proposing the steps. Every other method is a single point on that structure. In that relaxed stack PET-MAD tried 6 anions to take and 24 places for the atom. After three DFT steps its best starts had 0.04 eV, 0.29 eV, 0.00 eV and 0.12 eV over the one that was relaxed in r²SCAN+rVV10, as a neutral cell. The defect repeats every 55 Å² (1.8×10¹⁴ cm⁻²), with its nearest image 5.6 Å away. A defect can trade electrons with the electrodes, and a charged one is then a sheet of charge, which can cost more than a dilute one would. No atom enters or leaves the cell. Where atoms took each other's sites, the defect is given where it ended. The emptied site is carried with the cation planes beside it. The bands' shifts are those of the electrostatic potential at the cations. A barrier is the distance from the Fermi level to the film's band edge, extrapolated to its outermost cations along the straight line of the electrostatic potential at its middle's atoms, whose slope is the field. In a polar (001) fluorite that line is fitted with a tail from each face, which falls to 31% a plane, so its field is the one that the middle would have without the faces' distortions. r²SCAN+rVV10's edges are those of a crystal that repeats the film's middle, on a Γ-centred mesh and without spin–orbit coupling. A layer's offset is null where it lacks a fifth or more of the bulk's anions.", "known_errors": "These energies have no measured values to be checked against. Faces of nearly the same energy can have very different barriers, and the search can miss a lower one. Between HfO₂, Hf₀.₅Zr₀.₅O₂ and ZrO₂ on one electrode, beyond the usual shift between those films, 30% of the barriers differed by over 0.25 eV (14% of their mean), and the worst by 2.5 eV, which can reverse the change on switching. So such a difference may come from the face that was found, and not from the film or electrode.", "numerical_checks": "The relaxation took 5 DFT points, and left a largest force of 0.013 eV/Å. A single point with spin ended with no moment over 0.05 µB.", "the_film's_bulk": {"lattice": "stress-free", "atoms_in_its_cell": 12, "that_cell's_r²SCAN+rVV10_edges_A": [5.636, 5.657, 4.96], "angles_deg": [90.0, 90.0, 119.9], "gaps_eV": {"r²SCAN+rVV10": 3.28, "PBEsol": 2.8, "LDA": 2.75, "RPBE": 2.94, "TASK": 3.93, "HSE06": 4.2}, "the_polar_phase's_r²SCAN+rVV10_polarisation_across_the_film_uC_per_cm2": 106.3, "its_PBEsol_optical_permittivity": 5.7}, "the_electrodes": {"crystal": "fcc Ir", "face": "Ir(111)", "r²SCAN+rVV10_bulk_a_b_c_A": [3.847, 3.847, 3.847], "principal_strains_to_fit_the_film_percent": [4.1, 3.6], "atomic_planes": 5, "atoms_in_its_first_plane": {"Ir": 8}}, "energy_to_make_it_eV": {"r²SCAN+rVV10": 2.77, "PBEsol": 2.54, "LDA": 2.44, "RPBE": 2.95, "the_methods_agree_in_sign": "yes", "PBEsol_on_a_finer_k-mesh": 2.57}, "without_the_defect": {"outcome": "It stays polar, with 101% of the bulk's polarisation across its middle.", "r²SCAN+rVV10_barriers_at_the_bottom_and_top_eV": {"for_electrons": [1.74, 1.99], "for_holes": [1.58, 1.32]}, "r²SCAN+rVV10_upward_field_MV_per_cm": 1.5}, "r²SCAN+rVV10_surroundings": {"the_emptied_site": {"height_above_the_bottom_cation_plane_A": -0.52, "its_nearest_atoms_before_A": "Al 1.84; Al 1.85; Ir 2.10; Sc 2.17; N 2.99", "and_after_A": "Ir 1.48; Al 1.80; Al 1.81; Sc 2.25; N 2.86; N 2.93"}, "the_moved_or_added_atom": {"height_above_the_bottom_cation_plane_A": -4.07, "its_nearest_atoms_A": "Ir 1.95; Ir 1.96; Ir 1.96; Ir 1.97; Ir 2.94", "Bader_charge_e": -0.84, "depth_past_the_electrode's_first_plane_of_metal_A": 1.61}, "electrons_that_the_electrode's_own_atoms_gain_at_the_bottom_and_top_by_Bader": [0.73, 0.01], "cation_planes_from_the_bottom": {"height_A": [0.0, 2.48, 4.97, 7.46, 9.94, 12.42, 14.93, 17.46], "cations'_offset_above_their_layer's_anions_A": [0.38, 0.5, 0.51, 0.51, 0.51, 0.51, 0.53, 0.54], "that_offset_in_the_bulk_A": [0.5, 0.5, 0.5, 0.5, 0.5, 0.5, 0.5, 0.5], "states_at_the_Fermi_level_per_eV_and_cation": [0.035, 0.0034, 0.00054, 9.4e-05, 0.00023, 0.0009, 0.0091, 0.032], "cations'_mean_Bader_charge_e": [2.18, 2.23, 2.23, 2.22, 2.23, 2.23, 2.22, 2.17], "that_offset_without_the_defect_A": [0.47, 0.52, 0.51, 0.51, 0.51, 0.51, 0.52, 0.54], "the_defect's_shift_of_the_bands_against_the_Fermi_level_eV": [-0.31, -0.06, 0.02, 0.01, 0.0, -0.01, -0.02, 0.0]}}, "r²SCAN+rVV10_structure": {"formula": "Sc16N48Al32Ir40", "cell_A": [[5.636, 0.0, 0.0], [0.0, 9.81, 0.0], [2.826, -3.037, 31.083]], "only_these_atoms_are_printed": "those within 4.5 Å of the defect", "the_emptied_site_x_y_z_A": [1.72, 3.09, -0.52], "atoms_x_y_z_A": "Ir 5.64 1.54 -6.97; Ir 2.79 6.39 -6.95; Ir 2.81 1.54 -6.92; Ir 4.19 8.86 -6.88; Ir 1.37 8.88 -6.87; Ir 4.31 0.91 -4.80; Ir 1.27 0.89 -4.76; Ir 1.33 5.57 -4.74; Ir 4.27 5.58 -4.74; Ir 0.00 7.92 -4.73; Ir 2.81 7.84 -4.73; Ir 2.83 3.20 -4.71; Ir 0.01 3.22 -4.65; N 2.80 9.68 -4.07; Ir 5.44 9.59 -2.76; Ir 2.81 4.89 -2.71; Ir 4.26 7.25 -2.54; Ir 1.42 7.17 -2.54; Ir 4.34 2.22 -2.48; Ir 5.45 4.81 -2.44; Ir 2.26 0.20 -2.22; Ir 1.57 2.80 -1.96; N 4.49 7.94 -0.55; N 1.70 6.82 -0.48; N 4.55 1.83 -0.45; N 4.91 4.94 -0.27; Sc 2.76 5.04 -0.14; Sc 5.53 9.80 -0.10; N 2.03 0.04 -0.10; Al 5.63 3.25 -0.01; Al 2.78 1.73 0.02; Al 5.61 6.62 0.10; Al 2.78 8.17 0.12; N 0.15 3.16 1.87; N 2.91 1.93 1.89; N 2.67 4.99 2.06; N 5.46 0.04 2.10; Sc 1.93 0.10 2.36; Sc 4.75 4.93 2.41; Al 4.70 1.75 2.48; Al 1.88 3.33 2.54"}, "run_times": ["r²SCAN+rVV10 relaxation of the film's bulk crystal in VASP (12 atoms): 1,844 s on 32 vCPUs (AMD EPYC).", "r²SCAN+rVV10, PBEsol, LDA, RPBE, TASK band edges of the film's bulk crystal in VASP (12 atoms): 82 s on 32 vCPUs (Intel Xeon).", "HSE06 band edges of the film's bulk crystal in VASP (12 atoms): 927 s on 32 vCPUs (AMD EPYC).", "r²SCAN+rVV10 Berry phases and PBEsol optical permittivity of the film's bulk crystal in VASP (12 atoms): 672 s on 32 vCPUs (AMD EPYC).", "r²SCAN+rVV10 relaxation of an electrode's bulk crystal in VASP (4 atoms): 359 s on 16 vCPUs (AMD EPYC).", "search for an interface's structure with the learned potential PET-MAD, 2 runs (88 atoms): 333 to 373 s each on 32 vCPUs (AMD EPYC, Intel Xeon).", "first relaxation of a capacitor with the learned potential PET-MAD, 7 runs (112 to 136 atoms): 15 to 21 s each on 8 vCPUs (AMD EPYC, Intel Xeon).", "r²SCAN+rVV10 relaxation of a capacitor in VASP, with steps from PET-MAD, 12 runs (112 to 136 atoms): 1,382 to 3,430 s each on 32 vCPUs (AMD EPYC, Intel Xeon).", "search for a defect's site with the learned potential PET-MAD (136 atoms): 147 s on 32 vCPUs (Intel Xeon).", "r²SCAN+rVV10 single point of a capacitor in VASP, with Bader charges by critic2, 2 runs (136 atoms): 983 to 1,012 s each on 32 vCPUs (AMD EPYC).", "PBEsol, LDA, RPBE single points of a capacitor in VASP, 2 runs (136 atoms): 1,057 to 1,097 s each on 32 vCPUs (AMD EPYC, Intel Xeon).", "PBEsol single point of a capacitor in VASP, 2 runs (136 atoms): 1,263 to 1,828 s each on 32 vCPUs (AMD EPYC, Intel Xeon).", "r²SCAN+rVV10 single point of a capacitor with spin in VASP, 2 runs (136 atoms): 1,452 to 1,986 s each on 32 vCPUs (Intel Xeon).", "TASK single point of a capacitor in VASP (136 atoms): 860 s on 32 vCPUs (Intel Xeon).", "r²SCAN+rVV10 band edges and Berry phase of a crystal that repeats the film's middle in VASP (12 atoms): 111 s on 32 vCPUs (Intel Xeon)."]}